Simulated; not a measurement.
{"formula": "SrTiNi2", "space_group": "P4/mmm", "property": "orbital make-up of the electronic states", "method": {"name": "r²SCAN, with Löwdin's projections of the states", "program": "our DFT code", "known_error": "In our tests on 61 crystals, our DFT code and VASP agreed within 0.05 eV on a centre and 1 point on a share nine times in ten, but another choice of orbitals often changes a share by 10 to 60% of itself, and typically moves a centre by 0.1 eV, or by 0.3 for an early metal's d and 0.7 for a metal's p."}, "notes": ["Our DFT code projects the states on free atoms' orbitals, made orthogonal by Löwdin's method, and our own script averages over energy, so counts and shares are approximate.", "A shell's centre is the mean energy of the middle 80% of its filled states, over all its element's atoms, and its marks are the means around their 10% and 90% points. Its count includes its share of the bonds, so a formally empty shell has one too.", "Energies are from the Fermi level, and states are counted down to −12 eV, or −17 for Ti 3d. A shell may have gaps between its marks, so its centre is a mean and needn't be a level. Weight in a distant band can pull a mark far out, and the centre too.", "Densities of states are of both spins, and are converged to about 5%, except beside narrow peaks and in dips. Those at the Fermi level are averaged over about 0.1 eV, so beside a steep edge they take in its tail.", "The rest of the states lies in shells that aren't named, such as most elements' outer s, or in no orbital, as between the atoms. Most metals' empty p shells aren't projected on, so their neighbours' counts and shares take in part of that weight.", "The empty d shell of Sr is projected on for the shares, and not for the counts.", "The d shell of Sr is wide enough to take in part of the neighbours' states, so its weight at the Fermi level can be too high."], "structure": {"cell": {"a": 3.15, "c": 7.092}, "sites": [["Sr", "1a", 0, 0, 0], ["Ti", "1b", 0, 0, 0.5], ["Ni", "2h", 0.5, 0.5, 0.3253]], "relaxed_in": "r²SCAN", "starting_structure": "a guess, made by putting other elements into a structure that a learned potential had relaxed, and scaling its cell"}, "values": {"filled_shells": {"Ti 3d": {"electrons_per_atom": 3.0, "centre_eV": -2.09, "lower_mark_eV": -3.6, "upper_mark_eV": -0.3}, "Ni 3d": {"electrons_per_atom": 8.9, "centre_eV": -1.86, "lower_mark_eV": -2.9, "upper_mark_eV": -1.0}}, "states_at_the_fermi_level_per_eV_per_atom": 0.68, "mean_states_per_eV_per_atom_in_ranges_from_the_fermi_level": {"−1.5 to 0 eV": 1.38, "−0.3 to 0 eV": 0.82, "0 to 0.3 eV": 0.62, "0 to 1.5 eV": 0.91}, "shares_at_the_fermi_level_percent": {"Ti 3d": 39, "Ni 3d": 27, "Sr 4d": 17, "the rest": 18}, "states_at_the_fermi_level_per_eV_per_atom_of_its_element": {"Sr 4d": 0.45, "Ti 3d": 1.06, "Ni 3d": 0.36}}, "ground_state": {"method": "r²SCAN", "program": "our DFT code", "energy_above_hull_meV_per_atom": 276, "magnetic_order": "none"}, "notes_on_the_results": {"notes": ["Within 1.5 eV of the Fermi level the density of states, per eV and atom and averaged over about 0.1 eV, is highest (2.91) at −1.20 eV. It stays above half of that from −2.68 to −0.98 eV, which reaches beyond those 1.5 eV. Within 1.5 eV of the Fermi level it is lowest (0.57) at +0.35 eV."]}, "run_times": {"this_property": ["Our DFT code, r²SCAN single point with density of states, 2 runs (4 atoms, 605 k-points, 4,410-point k-mesh for the density of states): 24 to 27 s each on 4 vCPUs (AMD EPYC).", "Of these, the runs added for the analysis of the shells (methods run: r²SCAN) used 96 vCPU-seconds.", "Of these, the runs added for the analysis of the Fermi level (methods run: r²SCAN) used 1.8 vCPU-minutes.", "A calculation may also rest on runs that weren't added for it."]}}